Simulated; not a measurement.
{"material": "Fm-3m CaF₂(111) on R3m GeTe(11-20)", "family": "junctions of semiconductors and insulators", "design": {"substrate": "GeTe", "film": "CaF2", "fit": 1}, "method": "One abrupt interface between two stoichiometric slabs in vacuum, at 0 K, with the film strained to the substrate. Indices are on the axes of each space group's standard setting. Each crystal was relaxed beforehand in r²SCAN+rVV10 in VASP. The learned potential PET-MAD ranked its faces and endings, and with D3 chose the arrangement, and but for magnetic metals and some other magnets set the film's thinning and inner displacements and each slab's far face, which DFT holds as they are. r²SCAN+rVV10 in our DFT code (PAW, 480 eV, dipole correction) relaxed up to 6 Å on each side of the interface, and the same atoms of each slab alone, for up to three pairs of endings. The values are those of the pair with the highest work of separation less the cost of its two cuts, which is the potential's less what the bare slabs gain in DFT. Band edges are those of the unstrained bulk crystals in HSE06, plus any spin–orbit shift, lined up by the atoms' potentials in each slab's middle, and followed to the interface along any field there. The spin–orbit shifts of GeTe are HSE06's own, on that build. They're how far the whole zone's edges move, against the mean potential, when the coupling is turned on.", "check_against_measurements": {"summary": "The valence offsets were compared with published measurements on 103 pairs, whatever face was measured, and the conduction offsets on 40, many of them derived from measured gaps. They were 0.91 and 0.93 eV off (root mean square). Half of the valence offsets were within 0.38 eV, but 19 missed by over 1 eV, and the worst by 3.9 eV. Sorted afterwards, those with a face that is said to be made neutral by a partly filled plane, or with a warning of a field, did no better than predicting no change, and those with a gap of over 6 eV were about 1.2 eV off. The work and the dipole are unchecked. About a fifth of the library was added after this comparison: most of its magnets, ordered alloys and semimetals, every crystal of over 24 atoms, and those with Pr, Nd or a noble gas.", "properties": {"valence offset": {"bar": "missed, with a mean error in a change of 0.92 eV, against a bar of 0.35 and 1.76 for predicting no change", "least_change_taken_as_resolved": "0.95 eV"}, "conduction offset": {"bar": "missed, with a mean error in a change of 0.70 eV, against a bar of 0.35 and 1.42 for predicting no change", "least_change_taken_as_resolved": "0.95 eV"}}}, "known_limit": "Our DFT code often warns that a k-mesh, which is shifted off Γ, lacks the crystal's symmetry. For 107 bulk crystals with that warning, the HSE06 gaps were within 0.1 eV of VASP's. Its effect on the slabs is untested.", "warnings": ["Nothing tests how far the two crystals would react in time, or whether this interface could be grown. Other faces, endings or oxygen contents can give very different values."], "caution": "Some of these results are doubtful; see the notes after them.", "substrate": {"formula": "GeTe", "space_group": "R3m", "lattice_lengths_A": [4.177, 4.177, 10.751], "face": "(11-20)", "cells_in_the_ending": 1, "outer_planes_before_relaxing": "GeTe, GeTe at 2.1 Å", "on_the_relaxed_bare_face": "each element's outermost atom lies at a depth of 0.0 Å for Te and 0.2 Å for Ge", "hse06_gap_eV": 0.6, "r2scan_rvv10_gap_without_spin_orbit_coupling_eV": 0.55, "spin_orbit_coupling_included": true, "bare_ionisation_energy_eV": 4.66, "bare_electron_affinity_eV": 4.06}, "film": {"formula": "CaF2", "space_group": "Fm-3m", "lattice_lengths_A": [5.427, 5.427, 5.427], "face": "(111)", "cells_in_the_ending": 1, "outer_planes_before_relaxing": "F, Ca at 0.8 Å, F at 1.6 Å", "on_the_relaxed_bare_face": "each element's outermost atom lies at a depth of 0.0 Å for F and 0.8 Å for Ca", "note": "The lattice lengths are the unstrained crystal's, and the bare levels the strained film's.", "hse06_gap_eV": 9.49, "r2scan_rvv10_gap_without_spin_orbit_coupling_eV": 7.94, "spin_orbit_coupling_included": false, "bare_ionisation_energy_eV": 9.68, "bare_electron_affinity_eV": 0.19}, "fit": "8 cells of CaF₂(111) on 4 of GeTe(11-20), with [10-1] along [1-102], in 103.7 Å² and 232 atoms; the film is strained by +4.8% and −3.0% in the plane and −0.5% along its normal", "values": {"valence_offset_eV": -5.57, "conduction_offset_eV": 3.32, "work_of_separation_J_per_m2": 0.26, "shortest_distance_across_A": 2.09, "interface_dipole_eV": -0.55, "alignment": "straddling (type I), with the lower conduction edge in GeTe and the higher valence edge in GeTe"}, "standard_errors": {}, "definitions": {"valence_offset_eV": "The film's valence edge less the substrate's.", "conduction_offset_eV": "The film's conduction edge less the substrate's.", "work_of_separation_J_per_m2": "The energy to part the interface into two relaxed slabs, with the film still strained.", "shortest_distance_across_A": "The shortest distance between an atom of the substrate and one of the film.", "interface_dipole_eV": "How far joining raises the film's levels against the substrate's, from where a common vacuum level puts them."}, "search": ["the learned potential PET-MAD, with D3's dispersion, relaxed 32 placings, and has a work of separation of 0.37 J/m² for this one", "GeTe ends, before relaxing and in one cell of its face, in GeTe, GeTe at 2.1 Å", "CaF₂ ends, before relaxing and in one cell of its face, in F, Ca at 0.8 Å, F at 1.6 Å"], "other_endings": [], "bonding": "shortest distance across 2.09 Å (F–Ge, the film's atom first); contacts within 1.17 times their covalent radii and 0.7 Å of both atoms' shortest: Ca–Te 2.9 per nm² at 3.48–3.60 Å", "structure": {"cell_A": [[4.6, 6.002, 0.0], [-12.678, 6.002, 0.0], [0.0, 0.0, 53.76]], "symbols": "Ge Te Ge Te Ge Te Ge Te Ge Te Ge Te Ge Te Ge Te Ge Te Ge Te Ge Te Ge Te Ge Te Ge Te Ge Te Ge Te Ge Te Ge Te Ge Te Ge Te Ge Te Ge Te Ge Te Ge Te Ge Te Ge Te Ge Te Ge Te Ge Te Ge Te Ge Te Ge Te Ge Te Ge Te Ge Te Ge Te Ge Te Ge Te Ge Te Ge Te Ge Te Ge Te Ge Te Ge Te F Ca F F Ca F F Ca F F Ca F F Ca F F Ca F F Ca F F Ca F F Ca F F Ca F F Ca F F Ca F F Ca F F Ca F F Ca F F Ca F F Ca F F Ca F F Ca F F Ca F F Ca F F Ca F F Ca F F Ca F F Ca F F Ca F F Ca F F Ca F F Ca F F Ca F F Ca F F Ca F F Ca F F Ca F F Ca F F Ca F F Ca F F Ca F F Ca F F Ca F F Ca F F Ca F F Ca F F Ca F F Ca F F Ca F F Ca F F Ca F", "substrate_atoms": 88, "positions_from_the_learned_potential_A": [[-8.66, 6.07, 6.8], [-4.25, 8.76, 6.53], [-6.28, 8.94, 8.41], [-10.87, 5.78, 8.6], [-8.44, 6.08, 10.87], [-4.22, 8.8, 10.79], [-6.08, 8.99, 12.86], [-10.83, 5.79, 12.86], [-8.38, 5.99, 14.94], [-4.21, 8.8, 14.94], [-6.08, 8.99, 17.03], [-10.83, 5.79, 17.03], [-8.38, 5.99, 19.12], [-4.21, 8.8, 19.12], [-6.08, 8.99, 21.21], [-10.83, 5.79, 21.21], [-8.41, 6.08, 23.28], [-4.23, 8.81, 23.28], [-6.21, 8.98, 25.58], [-10.92, 5.82, 25.41], [-8.46, 6.16, 27.61], [-4.18, 8.78, 27.47], [-4.34, 6.07, 6.8], [-4.53, 2.76, 6.53], [-1.96, 8.94, 8.41], [-6.56, 5.78, 8.6], [-4.13, 6.08, 10.87], [-4.5, 2.79, 10.79], [-1.76, 8.99, 12.86], [-6.51, 5.79, 12.86], [-4.06, 5.99, 14.94], [-4.49, 2.79, 14.94], [-1.76, 8.99, 17.03], [-6.51, 5.79, 17.03], [-4.06, 5.99, 19.12], [-4.49, 2.79, 19.12], [-1.76, 8.99, 21.21], [-6.51, 5.79, 21.21], [-4.11, 6.08, 23.23], [-4.49, 2.81, 23.25], [-1.91, 8.96, 25.59], [-6.53, 5.8, 25.56], [-4.26, 6.09, 27.38], [-4.48, 2.77, 27.42], [4.3, 6.07, 6.8], [-8.57, 8.76, 6.53], [2.08, 2.94, 8.41], [2.08, 5.78, 8.6], [-0.09, 0.08, 10.87], [-8.54, 8.8, 10.79], [2.28, 2.99, 12.86], [2.13, 5.79, 12.86], [4.58, 5.99, 14.94], [-8.53, 8.8, 14.94], [2.28, 2.99, 17.03], [2.13, 5.79, 17.03], [4.58, 5.99, 19.12], [-8.53, 8.8, 19.12], [2.28, 2.99, 21.21], [2.13, 5.79, 21.21], [-0.06, 0.04, 23.25], [-8.53, 8.81, 23.28], [2.11, 2.92, 25.59], [2.14, 5.79, 25.44], [-0.25, 0.13, 27.26], [-8.58, 8.83, 27.53], [-0.02, 6.07, 6.8], [-0.21, 2.76, 6.53], [-2.24, 2.94, 8.41], [-2.24, 5.78, 8.6], [0.19, 6.08, 10.87], [-0.18, 2.79, 10.79], [-2.04, 2.99, 12.86], [-2.19, 5.79, 12.86], [0.26, 5.99, 14.94], [-0.17, 2.79, 14.94], [-2.04, 2.99, 17.03], [-2.19, 5.79, 17.03], [0.26, 5.99, 19.12], [-0.17, 2.79, 19.12], [-2.04, 2.99, 21.21], [-2.19, 5.79, 21.21], [0.21, 6.07, 23.21], [-0.16, 2.8, 23.26], [-2.23, 2.96, 25.53], [-2.2, 5.79, 25.44], [0.03, 6.06, 27.27], [-0.23, 2.82, 27.41], [-4.66, 3.83, 47.23], [-2.06, 9.07, 46.43], [-6.4, 5.32, 45.65], [-2.0, 9.09, 44.11], [-6.33, 5.34, 43.33], [-4.61, 3.83, 42.55], [-6.25, 5.36, 40.99], [-4.55, 3.85, 40.21], [-1.98, 9.1, 39.43], [-4.52, 3.86, 37.87], [-1.96, 9.1, 37.09], [-6.3, 5.34, 36.31], [-6.51, 3.12, 34.72], [-6.23, 5.36, 33.99], [-4.52, 3.88, 33.16], [-6.17, 5.41, 31.62], [-4.46, 3.84, 30.86], [-6.48, 3.07, 30.15], [-6.1, 7.58, 47.23], [-8.11, 6.82, 46.43], [-7.84, 9.07, 45.65], [-8.04, 6.84, 44.11], [-7.78, 9.09, 43.33], [-6.06, 7.58, 42.55], [-7.7, 9.11, 40.99], [-5.99, 7.6, 40.21], [-8.03, 6.85, 39.43], [-5.97, 7.61, 37.87], [-8.01, 6.85, 37.09], [-7.74, 9.1, 36.31], [-7.94, 6.87, 34.71], [-7.67, 9.09, 33.96], [-5.96, 7.61, 33.15], [-7.67, 8.9, 31.49], [-5.87, 7.59, 30.83], [-7.39, 6.26, 29.32], [-2.36, 6.83, 47.23], [-4.36, 6.07, 46.43], [-4.09, 8.32, 45.65], [-4.3, 6.09, 44.11], [-4.03, 8.34, 43.33], [-2.31, 6.83, 42.55], [-3.95, 8.36, 40.99], [-2.25, 6.85, 40.21], [-4.28, 6.1, 39.43], [-2.22, 6.86, 37.87], [-4.26, 6.1, 37.09], [-4.0, 8.35, 36.31], [-4.21, 6.12, 34.73], [-3.95, 8.35, 34.0], [-2.22, 6.85, 33.19], [-3.88, 8.3, 31.63], [-2.13, 6.86, 30.91], [-4.12, 6.09, 29.94], [-8.4, 4.58, 47.23], [-5.81, 9.82, 46.43], [-10.14, 6.07, 45.65], [-5.74, 9.84, 44.11], [-10.08, 6.09, 43.33], [-8.36, 4.58, 42.55], [-10.0, 6.11, 40.99], [-8.29, 4.6, 40.21], [-5.73, 9.85, 39.43], [-8.27, 4.61, 37.87], [-5.71, 9.85, 37.09], [-10.04, 6.1, 36.31], [-5.65, 9.87, 34.72], [-9.96, 6.11, 33.96], [-8.26, 4.58, 33.16], [-9.68, 6.26, 31.46], [-8.16, 4.49, 30.89], [-5.65, 9.9, 30.19], [-9.84, 8.33, 47.23], [0.83, 1.57, 46.43], [1.09, 3.82, 45.65], [0.89, 1.59, 44.11], [1.16, 3.84, 43.33], [-9.8, 8.33, 42.55], [1.24, 3.86, 40.99], [-9.74, 8.35, 40.21], [0.9, 1.59, 39.43], [-9.71, 8.36, 37.87], [0.93, 1.6, 37.09], [1.19, 3.84, 36.31], [0.99, 1.59, 34.71], [1.24, 3.88, 34.01], [-9.75, 8.4, 33.17], [1.24, 3.93, 31.64], [-9.8, 8.55, 30.89], [1.02, 1.59, 30.07], [-7.54, 11.33, 47.23], [3.13, 4.57, 46.43], [-1.21, 0.82, 45.65], [3.19, 4.59, 44.11], [-1.14, 0.83, 43.33], [-7.5, 11.33, 42.55], [-1.06, 0.85, 40.99], [-7.44, 11.35, 40.21], [3.2, 4.59, 39.43], [-7.41, 11.36, 37.87], [3.23, 4.6, 37.09], [-1.11, 0.84, 36.31], [3.33, 4.63, 34.7], [-1.05, 0.88, 34.0], [-7.31, 11.29, 33.07], [-0.95, 0.92, 31.69], [-7.3, 11.41, 30.84], [3.29, 4.75, 30.17], [-0.91, 3.08, 47.23], [-2.92, 2.32, 46.43], [-2.65, 4.57, 45.65], [-2.86, 2.34, 44.11], [-2.59, 4.59, 43.33], [-0.87, 3.08, 42.55], [-2.51, 4.61, 40.99], [-0.8, 3.1, 40.21], [-2.84, 2.34, 39.43], [-0.78, 3.11, 37.87], [-2.82, 2.35, 37.09], [-2.56, 4.59, 36.31], [-2.76, 2.37, 34.73], [-2.49, 4.61, 33.99], [-0.78, 3.13, 33.19], [-2.42, 4.64, 31.61], [-0.76, 3.13, 30.86], [-2.73, 2.34, 30.11], [1.39, 6.08, 47.23], [-0.62, 5.32, 46.43], [-0.35, 7.57, 45.65], [-0.55, 5.34, 44.11], [-0.29, 7.59, 43.33], [1.43, 6.08, 42.55], [-0.21, 7.61, 40.99], [1.5, 6.1, 40.21], [-0.54, 5.34, 39.43], [1.52, 6.11, 37.87], [-0.52, 5.35, 37.09], [-0.26, 7.6, 36.31], [-0.46, 5.37, 34.74], [-0.2, 7.62, 34.01], [1.53, 6.11, 33.22], [-0.12, 7.63, 31.69], [1.59, 6.18, 30.94], [-0.42, 5.47, 30.01]], "relaxed_positions_A": [[-8.66, 6.07, 6.8], [-4.25, 8.76, 6.53], [-6.28, 8.94, 8.41], [-10.87, 5.78, 8.6], [-8.44, 6.08, 10.87], [-4.22, 8.8, 10.79], [-6.08, 8.99, 12.86], [-10.83, 5.79, 12.86], [-8.38, 5.99, 14.94], [-4.21, 8.8, 14.94], [-6.08, 8.99, 17.03], [-10.83, 5.79, 17.03], [-8.38, 5.99, 19.12], [-4.21, 8.8, 19.12], [-6.08, 8.99, 21.21], [-10.83, 5.79, 21.21], [-8.44, 6.07, 23.23], [-4.25, 8.79, 23.31], [-6.23, 8.95, 25.56], [-10.93, 5.81, 25.43], [-8.49, 6.16, 27.59], [-4.23, 8.72, 27.46], [-4.34, 6.07, 6.8], [-4.53, 2.76, 6.53], [-1.96, 8.94, 8.41], [-6.56, 5.78, 8.6], [-4.13, 6.08, 10.87], [-4.5, 2.79, 10.79], [-1.76, 8.99, 12.86], [-6.51, 5.79, 12.86], [-4.06, 5.99, 14.94], [-4.49, 2.79, 14.94], [-1.76, 8.99, 17.03], [-6.51, 5.79, 17.03], [-4.06, 5.99, 19.12], [-4.49, 2.79, 19.12], [-1.76, 8.99, 21.21], [-6.51, 5.79, 21.21], [-4.13, 6.07, 23.18], [-4.52, 2.8, 23.27], [-1.94, 8.93, 25.57], [-6.56, 5.8, 25.54], [-4.29, 6.04, 27.23], [-4.51, 2.74, 27.4], [4.3, 6.07, 6.8], [-8.57, 8.76, 6.53], [2.08, 2.94, 8.41], [2.08, 5.78, 8.6], [-0.09, 0.08, 10.87], [-8.54, 8.8, 10.79], [2.28, 2.99, 12.86], [2.13, 5.79, 12.86], [4.58, 5.99, 14.94], [-8.53, 8.8, 14.94], [2.28, 2.99, 17.03], [2.13, 5.79, 17.03], [4.58, 5.99, 19.12], [-8.53, 8.8, 19.12], [2.28, 2.99, 21.21], [2.13, 5.79, 21.21], [-0.06, 0.06, 23.23], [-8.55, 8.79, 23.31], [2.12, 2.9, 25.57], [2.12, 5.79, 25.4], [-0.3, 0.13, 27.22], [-8.6, 8.82, 27.54], [-0.02, 6.07, 6.8], [-0.21, 2.76, 6.53], [-2.24, 2.94, 8.41], [-2.24, 5.78, 8.6], [0.19, 6.08, 10.87], [-0.18, 2.79, 10.79], [-2.04, 2.99, 12.86], [-2.19, 5.79, 12.86], [0.26, 5.99, 14.94], [-0.17, 2.79, 14.94], [-2.04, 2.99, 17.03], [-2.19, 5.79, 17.03], [0.26, 5.99, 19.12], [-0.17, 2.79, 19.12], [-2.04, 2.99, 21.21], [-2.19, 5.79, 21.21], [0.19, 6.07, 23.16], [-0.18, 2.8, 23.27], [-2.22, 2.94, 25.5], [-2.22, 5.79, 25.38], [-0.01, 6.05, 27.18], [-0.26, 2.82, 27.4], [-4.67, 3.82, 47.2], [-2.08, 9.07, 46.39], [-6.41, 5.31, 45.61], [-2.01, 9.08, 44.07], [-6.35, 5.33, 43.29], [-4.63, 3.82, 42.51], [-6.27, 5.35, 40.95], [-4.56, 3.84, 40.17], [-2.0, 9.09, 39.39], [-4.54, 3.85, 37.83], [-1.97, 9.1, 37.05], [-6.31, 5.34, 36.27], [-6.52, 3.11, 34.72], [-6.25, 5.35, 33.94], [-4.54, 3.86, 33.16], [-6.2, 5.4, 31.63], [-4.46, 3.84, 30.83], [-6.48, 3.07, 30.19], [-6.11, 7.57, 47.2], [-8.12, 6.82, 46.39], [-7.85, 9.07, 45.61], [-8.06, 6.83, 44.07], [-7.79, 9.08, 43.29], [-6.07, 7.57, 42.51], [-7.71, 9.1, 40.95], [-6.0, 7.6, 40.17], [-8.04, 6.84, 39.39], [-5.98, 7.6, 37.83], [-8.02, 6.84, 37.05], [-7.76, 9.09, 36.27], [-7.96, 6.86, 34.7], [-7.68, 9.08, 33.9], [-5.97, 7.6, 33.15], [-7.69, 8.86, 31.51], [-5.88, 7.56, 30.77], [-7.41, 6.27, 29.38], [-2.37, 6.82, 47.2], [-4.38, 6.07, 46.39], [-4.11, 8.32, 45.61], [-4.31, 6.08, 44.07], [-4.05, 8.33, 43.29], [-2.33, 6.82, 42.51], [-3.97, 8.35, 40.95], [-2.26, 6.84, 40.17], [-4.3, 6.09, 39.39], [-2.24, 6.85, 37.83], [-4.28, 6.09, 37.05], [-4.01, 8.34, 36.27], [-4.22, 6.11, 34.73], [-3.95, 8.34, 33.95], [-2.23, 6.84, 33.18], [-3.9, 8.3, 31.62], [-2.15, 6.85, 30.88], [-4.14, 6.06, 30.05], [-8.41, 4.57, 47.2], [-5.82, 9.82, 46.39], [-10.15, 6.06, 45.61], [-5.76, 9.83, 44.07], [-10.09, 6.08, 43.29], [-8.37, 4.57, 42.51], [-10.01, 6.1, 40.95], [-8.3, 4.59, 40.17], [-5.74, 9.84, 39.39], [-8.28, 4.6, 37.83], [-5.72, 9.85, 37.05], [-10.06, 6.09, 36.27], [-5.66, 9.86, 34.72], [-9.96, 6.11, 33.9], [-8.28, 4.57, 33.15], [-9.7, 6.25, 31.49], [-8.17, 4.49, 30.83], [-5.67, 9.9, 30.24], [-9.86, 8.32, 47.2], [0.81, 1.57, 46.39], [1.08, 3.81, 45.61], [0.88, 1.58, 44.07], [1.14, 3.83, 43.29], [-9.82, 8.33, 42.51], [1.22, 3.85, 40.95], [-9.75, 8.35, 40.17], [0.89, 1.59, 39.39], [-9.72, 8.35, 37.83], [0.91, 1.59, 37.05], [1.18, 3.84, 36.27], [0.98, 1.57, 34.71], [1.24, 3.87, 33.96], [-9.76, 8.4, 33.17], [1.24, 3.91, 31.64], [-9.8, 8.54, 30.85], [1.0, 1.58, 30.11], [-7.56, 11.32, 47.2], [3.11, 4.57, 46.39], [-1.22, 0.81, 45.61], [3.18, 4.58, 44.07], [-1.16, 0.83, 43.29], [-7.52, 11.33, 42.51], [-1.08, 0.85, 40.95], [-7.45, 11.35, 40.17], [3.19, 4.59, 39.39], [-7.42, 11.35, 37.83], [3.21, 4.59, 37.05], [-1.12, 0.84, 36.27], [3.31, 4.62, 34.7], [-1.06, 0.87, 33.95], [-7.33, 11.28, 33.05], [-0.97, 0.92, 31.68], [-7.31, 11.41, 30.8], [3.28, 4.73, 30.22], [-0.93, 3.07, 47.2], [-2.93, 2.32, 46.39], [-2.66, 4.56, 45.61], [-2.87, 2.33, 44.07], [-2.6, 4.58, 43.29], [-0.88, 3.07, 42.51], [-2.52, 4.6, 40.95], [-0.82, 3.09, 40.17], [-2.85, 2.34, 39.39], [-0.79, 3.1, 37.83], [-2.83, 2.34, 37.05], [-2.57, 4.59, 36.27], [-2.78, 2.36, 34.73], [-2.5, 4.6, 33.95], [-0.79, 3.12, 33.2], [-2.43, 4.61, 31.64], [-0.76, 3.13, 30.83], [-2.75, 2.34, 30.14], [1.37, 6.07, 47.2], [-0.63, 5.32, 46.39], [-0.36, 7.57, 45.61], [-0.57, 5.33, 44.07], [-0.3, 7.58, 43.29], [1.42, 6.07, 42.51], [-0.22, 7.6, 40.95], [1.48, 6.09, 40.17], [-0.55, 5.34, 39.39], [1.51, 6.1, 37.83], [-0.53, 5.34, 37.05], [-0.27, 7.59, 36.27], [-0.47, 5.37, 34.73], [-0.21, 7.62, 33.96], [1.52, 6.1, 33.2], [-0.13, 7.62, 31.68], [1.57, 6.17, 30.91], [-0.44, 5.42, 30.08]], "largest_force_eV_per_A": 0.068}, "notes_on_the_results": {"warnings": ["The comparison with measurements had no search of the whole zone, and took every spin–orbit shift from r²SCAN, so it doesn't test how the edges of GeTe are found here."]}, "run_times": ["structure search with the learned potential PET-MAD and D3 (232 atoms): 397 s on 16 vCPUs (AMD EPYC).", "r²SCAN+rVV10 potentials and edges of a bulk crystal in our DFT code, 2 runs (2 to 3 atoms): 9 to 11 s each on 16 vCPUs (AMD EPYC, Intel Xeon).", "HSE06 band edges of a bulk crystal in our DFT code, 2 runs (2 to 3 atoms): 5 to 11 s each on 16 vCPUs (AMD EPYC, Intel Xeon).", "r²SCAN+rVV10 relaxation of a slab in our DFT code, 3 runs (88 to 232 atoms): 110 to 1,057 s each on 16 vCPUs (AMD EPYC).", "r²SCAN+rVV10 single point of a slab in our DFT code (232 atoms): 318 s on 60 vCPUs (AMD EPYC).", "r²SCAN+rVV10 single point of a slab in our DFT code, 2 runs (88 to 144 atoms): 75 to 129 s each on 16 vCPUs (AMD EPYC, Intel Xeon).", "HSE06 band edges of GeTe, at listed points and over the zone, in our DFT code (2 atoms): 11 s on 16 vCPUs (AMD EPYC).", "HSE06 band edges of GeTe over the zone, without and with spin–orbit coupling, each started from r²SCAN, in our DFT code (2 atoms): 110 s on 16 vCPUs (Intel Xeon).", "HSE06 band edges of CaF₂, at listed points and over the zone, in our DFT code (3 atoms): 7 s on 16 vCPUs (AMD EPYC)."]}